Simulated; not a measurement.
{"material": "P-3m1 La₂O₃(0001) on R-3m Tl₂O(0001)", "family": "junctions of semiconductors and insulators", "design": {"substrate": "Tl2O", "film": "La2O3", "fit": 1}, "method": "One abrupt interface between two stoichiometric slabs in vacuum, at 0 K, with the film strained to the substrate. Indices are on the axes of each space group's standard setting. Each crystal was relaxed beforehand in r²SCAN+rVV10 in VASP. The learned potential PET-MAD ranked its faces and endings, and with D3 chose the arrangement, and but for magnetic metals and some other magnets set the film's thinning and inner displacements and each slab's far face, which DFT holds as they are. r²SCAN+rVV10 in our DFT code (PAW, 480 eV, dipole correction) relaxed up to 6 Å on each side of the interface, and the same atoms of each slab alone, for up to three pairs of endings. The values are those of the pair with the highest work of separation less the cost of its two cuts, which is the potential's less what the bare slabs gain in DFT. Band edges are those of the unstrained bulk crystals in HSE06, plus any spin–orbit shift from r²SCAN in VASP, lined up by the atoms' potentials in each slab's middle, and followed to the interface along any field there.", "check_against_measurements": {"summary": "The valence offsets were compared with published measurements on 103 pairs, whatever face was measured, and the conduction offsets on 40, many of them derived from measured gaps. They were 0.91 and 0.93 eV off (root mean square). Half of the valence offsets were within 0.38 eV, but 19 missed by over 1 eV, and the worst by 3.9 eV. Sorted afterwards, those with a face that is said to be made neutral by a partly filled plane, or with a warning of a field, did no better than predicting no change, and those with a gap of over 6 eV were about 1.2 eV off. The work and the dipole are unchecked. About a fifth of the library was added after this comparison: most of its magnets, ordered alloys and semimetals, every crystal of over 24 atoms, and those with Pr, Nd or a noble gas.", "properties": {"valence offset": {"bar": "missed, with a mean error in a change of 0.92 eV, against a bar of 0.35 and 1.76 for predicting no change", "least_change_taken_as_resolved": "0.95 eV"}, "conduction offset": {"bar": "missed, with a mean error in a change of 0.70 eV, against a bar of 0.35 and 1.42 for predicting no change", "least_change_taken_as_resolved": "0.95 eV"}}}, "known_limit": "Our DFT code often warns that a k-mesh, which is shifted off Γ, lacks the crystal's symmetry. For 107 bulk crystals with that warning, the HSE06 gaps were within 0.1 eV of VASP's. Its effect on the slabs is untested.", "warnings": ["Nothing tests how far the two crystals would react in time, or whether this interface could be grown. Other faces, endings or oxygen contents can give very different values."], "substrate": {"formula": "Tl2O", "space_group": "R-3m", "lattice_lengths_A": [3.512, 3.512, 38.201], "face": "(0001)", "cells_in_the_ending": 1, "outer_planes_before_relaxing": "Tl, O at 1.5 Å", "on_the_relaxed_bare_face": "each element's outermost atom lies at a depth of 0.0 Å for Tl and 1.5 Å for O", "hse06_gap_eV": 0.96, "r2scan_rvv10_gap_without_spin_orbit_coupling_eV": 0.79, "spin_orbit_coupling_included": true, "bare_ionisation_energy_eV": 5.11, "bare_electron_affinity_eV": 4.15}, "film": {"formula": "La2O3", "space_group": "P-3m1", "lattice_lengths_A": [3.924, 3.924, 6.077], "face": "(0001)", "cells_in_the_ending": 1, "outer_planes_before_relaxing": "O, La at 0.7 Å, O at 2.1 Å", "on_the_relaxed_bare_face": "each element's outermost atom lies at a depth of 0.0 Å for O and 0.7 Å for La", "note": "The lattice lengths are the unstrained crystal's, and the bare levels the strained film's.", "hse06_gap_eV": 5.27, "r2scan_rvv10_gap_without_spin_orbit_coupling_eV": 4.18, "spin_orbit_coupling_included": true, "bare_ionisation_energy_eV": 5.89, "bare_electron_affinity_eV": 0.62}, "fit": "3 cells of La₂O₃(0001) on 4 of Tl₂O(0001), with [01-10] along [1-210], in 42.7 Å² and 93 atoms; the film is strained by +3.4% and +3.4% in the plane and −4.5% along its normal", "values": {"valence_offset_eV": -1.03, "conduction_offset_eV": 3.29, "work_of_separation_J_per_m2": 0.41, "shortest_distance_across_A": 3.06, "interface_dipole_eV": -0.24, "alignment": "straddling (type I), with the lower conduction edge in Tl₂O and the higher valence edge in Tl₂O"}, "standard_errors": {"valence_offset_eV": 0.04, "conduction_offset_eV": 0.04, "interface_dipole_eV": 0.05, "shortest_distance_across_A": 0.03}, "definitions": {"valence_offset_eV": "The film's valence edge less the substrate's.", "conduction_offset_eV": "The film's conduction edge less the substrate's.", "work_of_separation_J_per_m2": "The energy to part the interface into two relaxed slabs, with the film still strained.", "shortest_distance_across_A": "The shortest distance between an atom of the substrate and one of the film.", "interface_dipole_eV": "How far joining raises the film's levels against the substrate's, from where a common vacuum level puts them.", "standard_errors": "Rough allowances for tied endings, a field in a slab, charge in r²SCAN's bands or a semimetal's gap on the k-mesh. They aren't statistical, and leave out the method's own error."}, "search": ["the learned potential PET-MAD, with D3's dispersion, relaxed 32 placings of 2 pairs of endings, and has a work of separation of 0.48 J/m² for this one", "Tl₂O ends, before relaxing and in one cell of its face, in Tl, O at 1.5 Å", "La₂O₃ ends, before relaxing and in one cell of its face, in O, La at 0.7 Å, O at 2.1 Å"], "other_endings": ["in the same DFT with Tl₂O ending in another arrangement of the same planes, which ranks 0.01 J/m² behind: valence offset −0.96 eV, conduction offset +3.36 eV, dipole −0.14 eV and work of separation 0.41 J/m², with a bare ionisation energy of 5.07 eV for Tl₂O and O–Tl nearest across (its joined cell's furthest atom, of O, moved 0.56 Å)", "another pair of endings ties with the first, in this ranking or in the potential's alone, so its values could have come first"], "bonding": "shortest distance across 3.06 Å (O–Tl, the film's atom first); contacts within 1.17 times their covalent radii and 0.7 Å of both atoms' shortest: La–Tl 9.4 per nm² at 3.63–4.01 Å", "structure": {"cell_A": [[7.025, 0.0, 0.0], [-3.512, 6.084, 0.0], [0.0, 0.0, 53.76]], "symbols": "Tl O Tl Tl O Tl Tl O Tl Tl O Tl Tl O Tl Tl O Tl Tl O Tl Tl O Tl Tl O Tl Tl O Tl Tl O Tl Tl O Tl Tl O Tl Tl O Tl Tl O Tl Tl O Tl O La O La O O La O La O O La O La O O La O La O O La O La O O La O La O O La O La O O La O La O O La O La O", "substrate_atoms": 48, "positions_from_the_learned_potential_A": [[1.76, 1.01, 6.5], [1.75, 3.04, 8.01], [-0.0, 2.03, 9.53], [1.76, 3.04, 12.87], [0.0, 2.03, 14.38], [1.76, 1.01, 15.89], [0.0, 0.0, 19.24], [-0.0, 2.03, 20.75], [1.76, 1.01, 22.27], [0.01, 2.03, 25.59], [1.68, 0.89, 27.11], [1.8, 2.99, 28.6], [-0.0, 4.05, 6.5], [-0.01, 6.08, 8.01], [-1.76, 5.07, 9.53], [-0.0, 6.08, 12.87], [-1.76, 5.07, 14.38], [-0.0, 4.06, 15.89], [-1.76, 3.04, 19.24], [-1.76, 5.07, 20.75], [0.0, 4.06, 22.27], [-1.73, 5.04, 25.59], [0.1, 4.04, 27.2], [3.53, 0.02, 28.64], [5.27, 1.01, 6.5], [5.26, 3.04, 8.01], [3.51, 2.03, 9.53], [5.27, 3.04, 12.87], [3.51, 2.03, 14.38], [5.27, 1.01, 15.89], [3.51, 0.0, 19.24], [3.51, 2.03, 20.75], [5.27, 1.01, 22.27], [3.51, 2.02, 25.58], [5.23, 1.13, 27.13], [-1.73, 3.07, 28.62], [3.51, 4.05, 6.5], [3.51, 6.08, 8.01], [1.76, 5.07, 9.53], [3.51, 6.08, 12.87], [1.76, 5.07, 14.38], [3.51, 4.06, 15.89], [1.76, 3.04, 19.24], [1.76, 5.07, 20.75], [3.51, 4.06, 22.27], [1.76, 5.07, 25.6], [3.54, 4.05, 27.12], [3.49, 6.08, 28.59], [2.56, 2.39, 47.26], [1.39, 4.42, 46.71], [3.73, 4.43, 45.25], [2.56, 2.39, 43.85], [1.39, 4.42, 43.23], [2.56, 2.39, 41.47], [1.39, 4.42, 40.87], [3.73, 4.42, 39.45], [2.56, 2.39, 38.04], [1.39, 4.42, 37.43], [2.65, 2.38, 35.65], [1.39, 4.42, 35.04], [3.48, 4.81, 33.58], [2.43, 2.41, 32.09], [1.37, 4.44, 31.4], [-0.95, 4.42, 47.26], [1.39, 0.36, 46.71], [3.73, 0.37, 45.25], [-0.95, 4.42, 43.85], [1.39, 0.37, 43.23], [-0.95, 4.42, 41.47], [1.39, 0.36, 40.87], [3.73, 0.36, 39.45], [-0.95, 4.42, 38.04], [1.39, 0.36, 37.43], [-1.01, 4.35, 35.66], [1.39, 0.37, 35.04], [0.04, 6.04, 33.6], [-0.88, 4.54, 32.1], [1.41, 0.38, 31.46], [6.08, 0.36, 47.26], [4.91, 2.39, 46.71], [0.22, 2.4, 45.25], [6.07, 0.36, 43.85], [4.9, 2.39, 43.23], [6.07, 0.36, 41.47], [4.9, 2.39, 40.87], [0.22, 2.39, 39.45], [6.07, 0.37, 38.04], [4.9, 2.39, 37.43], [6.05, 0.45, 35.66], [4.9, 2.39, 35.0], [0.65, 2.42, 33.59], [6.12, 0.26, 32.09], [4.89, 2.39, 32.39]], "relaxed_positions_A": [[1.76, 1.01, 6.5], [1.75, 3.04, 8.01], [0.0, 2.03, 9.53], [1.76, 3.04, 12.87], [0.0, 2.03, 14.38], [1.76, 1.01, 15.89], [0.0, 0.0, 19.24], [0.0, 2.03, 20.75], [1.76, 1.01, 22.27], [0.04, 2.11, 25.61], [1.73, 0.95, 27.11], [1.8, 3.12, 28.64], [-0.0, 4.05, 6.5], [-0.01, 6.08, 8.01], [-1.76, 5.07, 9.53], [0.0, 6.08, 12.87], [-1.76, 5.07, 14.38], [0.0, 4.06, 15.89], [-1.76, 3.04, 19.24], [-1.76, 5.07, 20.75], [0.0, 4.06, 22.27], [-1.7, 5.11, 25.6], [0.14, 4.14, 27.17], [3.55, 0.11, 28.66], [5.27, 1.01, 6.5], [5.26, 3.04, 8.01], [3.51, 2.03, 9.53], [5.27, 3.04, 12.87], [3.51, 2.03, 14.38], [5.27, 1.01, 15.89], [3.51, 0.0, 19.24], [3.51, 2.03, 20.75], [5.27, 1.01, 22.27], [3.51, 2.1, 25.6], [5.25, 1.22, 27.09], [-1.72, 3.14, 28.61], [3.51, 4.05, 6.5], [3.51, 6.08, 8.01], [1.76, 5.07, 9.53], [3.51, 6.08, 12.87], [1.76, 5.07, 14.38], [3.51, 4.06, 15.89], [1.76, 3.04, 19.24], [1.76, 5.07, 20.75], [3.51, 4.06, 22.27], [1.8, 5.16, 25.62], [3.57, 4.13, 27.11], [3.55, 6.17, 28.61], [2.52, 2.31, 47.16], [1.35, 4.33, 46.62], [3.69, 4.34, 45.15], [2.52, 2.31, 43.76], [1.35, 4.34, 43.14], [2.52, 2.31, 41.38], [1.35, 4.34, 40.77], [3.69, 4.34, 39.36], [2.52, 2.31, 37.94], [1.35, 4.34, 37.34], [2.58, 2.3, 35.54], [1.34, 4.33, 34.95], [3.53, 4.56, 33.53], [2.43, 2.3, 32.12], [1.34, 4.33, 31.42], [-0.99, 4.34, 47.16], [1.35, 0.28, 46.62], [3.69, 0.29, 45.15], [-1.0, 4.34, 43.76], [1.35, 0.28, 43.14], [-0.99, 4.34, 41.38], [1.35, 0.28, 40.77], [3.69, 0.28, 39.36], [-0.99, 4.34, 37.94], [1.35, 0.28, 37.34], [-1.04, 4.28, 35.55], [1.34, 0.28, 34.95], [0.05, 6.11, 33.52], [-0.95, 4.4, 32.1], [1.34, 0.28, 31.46], [6.03, 0.28, 47.16], [4.86, 2.31, 46.62], [0.18, 2.32, 45.15], [6.03, 0.28, 43.76], [4.86, 2.31, 43.14], [6.03, 0.28, 41.38], [4.86, 2.31, 40.77], [0.17, 2.31, 39.36], [6.03, 0.28, 37.94], [4.86, 2.31, 37.34], [6.0, 0.34, 35.55], [4.86, 2.31, 34.92], [0.45, 2.33, 33.54], [6.06, 0.19, 32.1], [4.85, 2.3, 32.07]], "largest_force_eV_per_A": 0.029}, "notes_on_the_results": {"warnings": ["In the slab of La₂O₃, the elements' potentials have shifted from the bulk's by amounts that differ by 0.26 eV, and their mean places its edges."]}, "run_times": ["structure search with the learned potential PET-MAD and D3 (93 atoms): 143 s on 16 vCPUs (Intel Xeon).", "r²SCAN+rVV10 potentials and edges of a bulk crystal in our DFT code, 2 runs (5 to 6 atoms): 6 to 14 s each on 16 vCPUs (AMD EPYC, Intel Xeon).", "HSE06 band edges of a bulk crystal in our DFT code, 2 runs (5 to 6 atoms): 7 to 8 s each on 16 vCPUs (AMD EPYC).", "r²SCAN+rVV10 relaxation of a slab in our DFT code, 5 runs (45 to 93 atoms): 69 to 1,475 s each on 16 vCPUs (Intel Xeon).", "r²SCAN+rVV10 single point of a slab in our DFT code, 5 runs (45 to 93 atoms): 40 to 183 s each on 16 vCPUs (Intel Xeon)."]}